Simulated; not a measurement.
{"reaction": "Cu(dmap)2 + N2H4 → Cu(NH2NH)(dmap) + Hdmap", "what": "Protolysis in the gas: the NH2NH of N2H4 takes the place of dmap on Cu, and that leaves with its H.", "abbreviations": {"Hdmap": "1-dimethylamino-2-propanol, C5H13NO", "dmap": "1-dimethylamino-2-propoxide, C5H12NO"}, "about": "One reaction of two uncharged molecules in the gas. The first is a precursor for atomic layer or chemical vapour deposition, a fragment of one or the product of its earlier exchanges, and the other a co-reactant, etchant, by-product or radical that it may meet. Such reactions run where doses overlap, and are only analogues of those on a surface. The reaction was listed by rule, so the same pair may react faster in another way, and its molecules may never have been made. Each is taken as a monomer, though some, such as BH3 and many of Al's, dimerise. Formulas show which atoms are joined, and no multiple bonds.", "method": {"program": "PySCF 2.15.1, in Gaussian basis sets with density fitting. Elements beyond Kr have scalar-relativistic core potentials, and lighter ones no relativity.", "search": "The learned potential OrbMol-v2 searched each molecule's shapes, conformers and spins. It sought the path from random guesses with the bonds half made, and by drawing the free molecules together, and followed each saddle down on both sides. Isomers of one complex are taken to interconvert freely.", "structures": "The lowest few forms of each molecule and the lowest path's saddles were relaxed in ωB97X-D3(BJ), in def2-TZVP with def2-SVP on C and H. So were that path's intermediates, and the reactants' complex and the deepest one where the potential binds them by over 34 kJ/mol, in one whole spin. That functional also gave the harmonic vibrations (by finite differences), the dipoles, the Mayer bond orders and the Hirshfeld charges, whose free atoms are spherical, spin-restricted Hartree–Fock ones.", "energies": "Single points on those structures in def2-TZVPD, with no counterpoise correction. ωB97M-V is the main method, and each molecule has the spin that is lowest in it. Open shells are unrestricted, and so is a singlet saddle, pair's complex or molecule with a partly filled d shell, where ωB97X-D3(BJ) finds that lower. Those states were tested for stability only in that functional, from which the others start. The d⁰ molecules of Cr, Ru and Os were tested too, unless a doubt says otherwise, but are taken as open shells only where all four functionals prefer that by 8 kJ/mol or more, since exact exchange favours it. Other singlet molecules are restricted and untested. r²SCAN has no exact exchange, and usually puts barriers too low. Spin–orbit coupling is left out, but for the levels of free O, OH and halogen atoms, which are from separate first-order PBE0 runs in our DFT code.", "thermal_terms": "Ideal gases at 1 bar, of rigid rotors with unscaled harmonic vibrations, each in one conformer. The entropy of modes under about 100 cm⁻¹ is damped by Grimme's formula. All the methods share these terms.", "rates": "Transition-state theory from the free reactants over each saddle, with Eckart's tunnelling. That is in series with their meeting, as hard spheres 5 Å across, and with the products' parting, by detailed balance with such a meeting (or for a single product, with its falling apart at kT/h). They're forward rates, in the limit of high pressure, with any complex in a steady state. An error of 10 kJ/mol changes one eightfold at 300 °C. The shared entropies' error can be tenfold too, and isn't in the spread."}, "known_errors": ["Against measurements on small molecules, ωB97M-V missed three of our five marks. Its reaction enthalpies are off by 7 kJ/mol on average (8%) in 27 cases with no transition metal, which passed, and by 20 (24%) in 14 with one, which missed. Its 16 rates of abstraction are off threefold on average, which passed. Its 12 other rates are off twentyfold, and their changes between like cases by 106%, which missed. The worst are its only two of transition metals: Ti(NMe2)4 with NH3 is ten million times too slow, for no known reason, and Fe(CO)4 with H2, which changes spin, 20,000 times too fast. Its 20 activation energies are off by 7 kJ/mol (42%), which missed. In that order CCSD(T), which lacks that Ti case, is off by 6%, 16%, elevenfold, eightfold and 21%. Four more cases have no calculated rate. Nearly all the rates are of silanes and germanes, and none is of Mo, W, Ru, Rh or Ir, nor of an exchange between centres, a silylation, an addition to an oxo or a transfer of O.", "In 47 random cases with a rate, most of them small, a separate search from other random starts gave one over ten times higher in 1 (2%), by 300,000 times, and over ten times lower in 2.", "DFT refines only the potential's lowest saddle for a stage, unless that fails. "], "molecules": {"Cu(dmap)2": {"spin": "doublet", "reacting_bonds": ["Cu–O 1.88 Å, order 0.75; summed over that group's 2 donor atoms, 1.17"], "charges_e": ["Cu +0.57"], "dipole_D": 0.18, "symmetry_number": 2}, "N2H4": {"spin": "singlet", "reacting_bonds": ["H–N 1.02 Å, order 0.99"], "dipole_D": 2.04, "symmetry_number": 2}, "Cu(NH2NH)(dmap)": {"spin": "doublet", "reacting_bonds": ["Cu–N 1.90 Å, order 0.78; summed over that group's 2 donor atoms, 1.19"], "charges_e": ["Cu +0.51"], "dipole_D": 3.46, "symmetry_number": 1}, "Hdmap": {"spin": "singlet", "reacting_bonds": ["H–O 0.97 Å, order 0.96"], "dipole_D": 2.67, "symmetry_number": 1}}, "reaction_enthalpy_at_298_K_kJ_mol": {"ωB97M-V": 97.0, "PW6B95-D3(BJ)": 92.1, "PBE0-D3(BJ)": 90.7, "r²SCAN-D4": 89.1, "range": "7.9 kJ/mol, 9% of their mean size", "signs": "agree"}, "of_which_zero_point_kJ_mol": -5.2, "reaction_entropy_at_298_K_J_mol_K": 49.5, "ωB97M-V_reaction_free_energy_at_1_bar_kJ_mol": {"100 °C": 78.6, "200 °C": 73.6, "300 °C": 68.5, "400 °C": 63.4}, "paths": [{"whole_spin": "doublet", "tries": 164, "path": "The lowest found. A lower one may exist.", "stages": [{"saddle_between": "the reactants' complex and the products' complex, by descents on the potential, whose saddle is like this one", "imaginary_mode_cm-1": "967i", "enthalpy_over_the_free_reactants_at_298_K_kJ_mol": {"ωB97M-V": 26.9, "PW6B95-D3(BJ)": 31.0, "PBE0-D3(BJ)": 21.0, "r²SCAN-D4": 20.1, "range": "10.9 kJ/mol, 44% of their mean size", "signs": "agree"}, "of_which_zero_point_kJ_mol": -4.5, "entropy_at_298_K_J_mol_K": -180.0, "parting": ["Cu–N 2.07 Å, order 0.43; summed over that group's 2 donor atoms, 0.57", "H–N 1.22 Å, order 0.56"], "forming": ["Cu–N 2.03 Å, order 0.58; summed over that group's 2 donor atoms, 0.60", "H–O 1.29 Å, order 0.45"], "charge_on_the_first_reactants_atoms_e": 0.06, "spin_on_them": 0.96, "structure_Å": "Cu 0.00 0.00 0.00; C -0.32 -0.31 -4.03; H 0.41 -0.43 -4.84; H -0.65 0.74 -3.99; H -1.20 -0.94 -4.25; C 0.27 -0.72 -2.67; H 0.59 -1.78 -2.77; O -0.68 -0.58 -1.66; C 1.51 0.13 -2.35; H 1.25 1.19 -2.50; H 2.37 -0.12 -3.00; N 1.86 -0.04 -0.93; C 2.38 -1.39 -0.64; H 2.53 -1.48 0.44; H 1.64 -2.15 -0.95; H 3.32 -1.57 -1.19; C 2.84 0.95 -0.49; H 2.45 1.96 -0.68; H 3.01 0.83 0.59; H 3.80 0.84 -1.02; C 0.39 -1.13 4.40; H 0.23 -0.07 4.65; H 1.41 -1.40 4.70; H -0.32 -1.73 5.00; C 0.22 -1.35 2.90; H 0.36 -2.44 2.71; O 1.14 -0.63 2.15; C -1.23 -0.99 2.50; H -1.44 0.04 2.82; H -1.95 -1.66 3.00; N -1.46 -1.04 1.04; C -1.39 -2.43 0.54; H -0.38 -2.83 0.72; H -2.12 -3.07 1.07; H -1.58 -2.43 -0.53; C -2.77 -0.47 0.70; H -3.59 -1.06 1.15; H -2.81 0.56 1.09; H -2.88 -0.46 -0.39; N -0.80 2.17 1.90; H -1.22 2.81 1.23; H -0.51 2.72 2.70; N 0.32 1.52 1.30; H 0.76 0.58 1.94; H 1.04 2.19 1.07"}], "lowest_complexes_found": [{"what": "the reactants' complex", "enthalpy_over_the_free_reactants_at_298_K_kJ_mol": {"ωB97M-V": -47.2, "PW6B95-D3(BJ)": -41.3, "PBE0-D3(BJ)": -44.3, "r²SCAN-D4": -44.6, "range": "5.9 kJ/mol, 13% of their mean size", "signs": "agree"}, "entropy_at_298_K_J_mol_K": -161.4, "parting": ["Cu–O 1.92 Å, order 0.63; summed over that group's 2 donor atoms, 1.00", "H–N 1.02 Å, order 0.97"], "forming": ["Cu–N 2.30 Å, order 0.23; summed over that group's 2 donor atoms, 0.27", "H–O 2.02 Å, order 0.08"], "charge_on_the_first_reactants_atoms_e": -0.05, "spin_on_them": 1.0}]}], "rates": {"°C": [100, 200, 300, 400], "log10_rate_constant_cm3_per_molecule_and_s": {"ωB97M-V": [-20.6, -18.7, -17.9, -17.4], "PW6B95-D3(BJ)": [-20.4, -19.1, -18.3, -17.7], "PBE0-D3(BJ)": [-19.7, -18.0, -17.4, -17.0], "r²SCAN-D4": [-19.5, -17.9, -17.3, -16.9], "range": [1.1, 1.2, 1.0, 0.8]}, "ωB97M-V_log10_chance_per_collision": [-11.2, -9.3, -8.7, -8.2], "ωB97M-V_limited_at_300_°C_by": "a saddle", "ωB97M-V_tunnelling_factor_at_the_highest_saddle": [1.0, 1.0, 1.0, 1.0]}, "run_times": ["search over shapes, conformers and spins, with the learned potential OrbMol-v2, 2 runs (25 to 39 atoms): 56 to 197 s each on 16 vCPUs (AMD EPYC, Intel Xeon).", "ωB97X-D3(BJ) relaxations and vibrations, and single points in four functionals, in PySCF (39 atoms): 6,426 s on 32 vCPUs (AMD EPYC).", "search over shapes, conformers and spins, with the learned potential OrbMol-v2, 2 runs (6 to 20 atoms): 16 to 74 s each on 4 vCPUs (AMD EPYC).", "ωB97X-D3(BJ) relaxations and vibrations, and single points in four functionals, in PySCF (6 atoms): 35 s on 4 vCPUs (AMD EPYC).", "ωB97X-D3(BJ) relaxations and vibrations, and single points in four functionals, in PySCF (25 atoms): 2,706 s on 16 vCPUs (AMD EPYC).", "ωB97X-D3(BJ) relaxations and vibrations, and single points in four functionals, in PySCF (20 atoms): 757 s on 8 vCPUs (AMD EPYC).", "search for a reaction's path, with the learned potential OrbMol-v2 (45 atoms): 1,563 s on 16 vCPUs (Intel Xeon).", "ωB97X-D3(BJ) saddle search and vibrations, and single points in four functionals, in PySCF (45 atoms): 17,760 s on 32 vCPUs (AMD EPYC).", "ωB97X-D3(BJ) relaxation of a complex, its vibrations, and single points in four functionals, in PySCF (45 atoms): 18,964 s on 32 vCPUs (AMD EPYC).", "search for a reaction's path, with the learned potential OrbMol-v2 (45 atoms): 2,924 s on 32 vCPUs (AMD EPYC)."]}